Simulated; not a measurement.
{"formula": "Rb2PoTe3O12", "space_group": "R-3m", "property": "effective masses", "method": {"name": "r²SCAN without spin–orbit coupling or phonons, as the bare bands' conductivity masses, averaged over each edge's carriers at 300 K", "program": "The DFT code and BoltzTraP2 26.3.1", "known_error": "In our tests against HSE06 with spin–orbit coupling, r²SCAN's mean masses were 8% off for the electrons of 12 semiconductors and 13% off for the holes of nine, which were mostly too light."}, "notes": ["A carrier's mass is the harmonic mean over directions.", "The distance to the next band is the least at one k-point, among the states within 0.1 eV of the edge.", "Spin–orbit coupling on its heavy atoms can change the masses markedly.", "Coordinates of k are in the reciprocal axes of the conventional cell.", "The remaining notes are on the crystal's structure and ground state.", "Nearly all the compounds of Po from which the hull is built are copies of like elements' compounds, so a missing competing phase is likelier than usual."], "caution": "The crystal's structure or ground state is in some doubt; see the notes after the results.", "structure": {"cell": {"a": 7.301, "c": 18.461}, "sites": [["Rb", "6c", 0, 0, 0.3816], ["Po", "3a", 0, 0, 0], ["Te", "9d", 0.5, 0, 0.5], ["O", "18h", 0.1315, 0.8685, 0.1803], ["O", "18h", 0.1461, 0.8539, 0.9345]], "relaxed_in": "r²SCAN", "starting_structure": "a guess, made by putting other elements into another crystal's structure, with its cell estimated from like compounds, by learned potentials and a fit to DFT's volumes"}, "values": {"electron_mass_mₑ": 0.81, "electron_masses_by_direction_mₑ": {"in the ab plane": 0.74, "along c": 1.0}, "electron_density_of_states_mass_mₑ": 0.78, "effective_density_of_conduction_states_at_300_K_per_cm3": 1.7e+19, "conduction_bottom_at": "zone-boundary point k = (0, 0, 1.5)", "distance_to_the_next_conduction_band_eV": 1.68, "hole_mass_mₑ": 2.3, "hole_masses_by_direction_mₑ": {"in the ab plane": 2.0, "along c": 3.5}, "hole_density_of_states_mass_mₑ": 5.3, "effective_density_of_valence_states_at_300_K_per_cm3": 3.1e+20, "valence_top_at": "zone-boundary point k = (0.5, 0, 0.5)", "distance_to_the_next_valence_band_eV": 0.68}, "ground_state": {"method": "r²SCAN", "program": "dft", "energy_above_hull_meV_per_atom": 0, "magnetic_order": "none"}, "notes_on_the_results": {"notes": ["The remaining notes are on the crystal's structure and ground state.", "Spin–orbit coupling narrows the gap in r²SCAN little, if at all. In our tests on such compounds of Pb, Bi or Po, that gap was typically 20 to 30% narrower than HSE06's, which may itself be too wide."]}, "run_times": {"this_property": ["r²SCAN single point with band energies (18 atoms, 50 k-points, bands at 32 k-points): 19 s on 4 vCPUs (Intel Xeon).", "r²SCAN single point with band energies, 4 runs (18 atoms, 50 k-points): from 13 s (bands at 259 k-points) to 32 s (bands at 320 k-points) on 16 vCPUs, summing to 1.7 min.", "BoltzTraP2, band interpolation and Boltzmann transport (18 atoms, 2 bands, 439 irreducible k-points): 5 s on 4 vCPUs (AMD EPYC).", "Together these used 29 vCPU-minutes."]}}